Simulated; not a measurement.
{"subject": "Segregation of C to the Σ11 (113)[1-10] symmetric tilt boundary of Ag (fcc)", "series": ["Guests at the Σ11 (113)[1-10] symmetric tilt boundary of Ag (fcc), in which the guest changes", "C at the grain boundaries of Ag (fcc), in which the boundary changes", "C at the Σ11 (113)[1-10] symmetric tilt boundary of fcc metals, in which the host changes"], "method": "Plane-wave PAW r²SCAN, at a cutoff of 420 eV, with no spin–orbit coupling, zero-point energy or entropy. The periodic cell has 110 sites and one guest for every 0.70 nm² of the boundary, 8.7 Å from its images. Its size is fixed, and its second boundary, whose atoms are held, is 13.8 Å away. The learned potential PET-MAD proposed forms at the boundary from 46 starts. r²SCAN relaxed 7 of those forms, mostly the likeliest to be lowest. The perfect crystal, in a cell of 108 sites, was searched likewise. The starts had the guest both on sites and in holes, and an atom that it replaces goes to the perfect crystal. A guest beside a vacancy wasn't tried, and a large one may lie lower there. Relaxations ran to 0.015 eV/Å, looser than the program's default, on 6 k-points with a Gaussian smearing of 0.25 eV. Each energy is a single point on 30 k-points, at a smearing of 0.15 eV, with a search for lower electronic states, extrapolated to no smearing. In those the program solves a few k-points and interpolates to the rest, which isn't its default, and the search's trials take a coarser mesh. The other cells' meshes are about as dense. The other methods are such single points on r²SCAN's lowest structures, scaled to their own volume of Ag: PBEsol (390 eV, lengths × 0.9869) and RPBE (390 eV, lengths × 1.0255). Neighbours are an element's atoms up to 1.25 times as far as its nearest. A segregation energy is a form's energy less that of the guest's lowest form in the perfect crystal, so a negative one means that the boundary binds it. Whether the guest would dissolve or precipitate isn't tested.", "known_errors": "In our tests on 14 cases in metals, twice the area moved the lowest segregation energy by 0.04 eV on average (6% of the mean size, and at most 0.20 eV), and the change in the work of separation by 0.05 eV on average (5% of the mean size, and at most 0.39 eV). Harder searches on other potentials found a form over 0.05 eV lower, in the bulk or at the boundary, in none of 40 random cases, and on the faces in 1 of 40.", "lab_check": "This sort missed its lab check, of segregation energies in metals. Differences between guests' enthalpies in one metal were off by 0.43 eV, or 139% of their measured size. The median of three of our higher-energy boundaries stood for a polycrystal. Ours is the lowest site's energy at 0 K, while a measurement is made hot, and averages over many sites.", "clean_boundary": {"method": "r²SCAN", "crystal": "fcc", "sigma": 11, "disorientation_deg": 50.48, "energy_J_m2": 0.181, "excess_volume_A": 0.16, "work_of_separation_J_m2": 1.95, "roomiest_hole_radius_A": 2.21, "roomiest_hole_radius_in_the_bulk_A": 2.05, "repeat_in_coincidence_cells": 1, "found_by": "A search of 4,305 trials on interatomic potentials, ranked by the learned PET-MAD, varied the grains' slide, the boundary's number of atoms and its repeat, at the crystal's composition. r²SCAN relaxed the lowest candidates, and this is the lowest of those that ended soundly, or the simplest that ties with it."}, "in_the_perfect_crystal": [{"form": "interstitial", "r²SCAN": {"nearest_site_of_the_clean_cell_A": 2.05, "guest_to_neighbours_A": {"Ag": [2.17, 2.17, 2.17, 2.17, 2.18, 2.18]}, "guest_Voronoi_volume_A3": 10.3, "largest_move_of_the_host_A": 0.12, "guest_Bader_charge_e": -0.75}}, {"form": "off its site, with one Ag site left empty 1.9 Å away", "r²SCAN": {"site_without_the_guest": {"neighbours": "12 Ag at a mean 2.90 Å", "Voronoi_volume_A3": 17.3}, "guest_off_that_site_A": 1.93, "guest_to_neighbours_A": {"Ag": [2.14, 2.14, 2.14, 2.14, 2.23]}, "guest_Voronoi_volume_A3": 14.0, "largest_move_of_the_host_A": 0.1, "guest_Bader_charge_e": -0.68, "above_the_lowest_eV": 0.81}}], "at_the_boundary": [{"form": "interstitial, on the plane", "such_places_per_nm2": 7.16, "r²SCAN": {"nearest_site_of_the_clean_cell_A": 2.2, "guest_to_neighbours_A": {"Ag": [2.26, 2.27, 2.27, 2.27, 2.27, 2.27]}, "guest_Voronoi_volume_A3": 11.2, "largest_move_of_the_host_A": 0.09, "guest_Bader_charge_e": -0.77, "segregation_energy_eV": -0.31}}, {"form": "interstitial, 1.8 Å from the plane", "such_places_per_nm2": 14.31, "r²SCAN": {"nearest_site_of_the_clean_cell_A": 2.01, "guest_to_neighbours_A": {"Ag": [2.17, 2.17, 2.18, 2.18, 2.18, 2.25]}, "guest_Voronoi_volume_A3": 10.5, "largest_move_of_the_host_A": 0.17, "guest_Bader_charge_e": -0.74, "segregation_energy_eV": 0.03}}, {"form": "interstitial, 3.2 Å from the plane", "such_places_per_nm2": 14.31, "r²SCAN": {"nearest_site_of_the_clean_cell_A": 2.01, "guest_to_neighbours_A": {"Ag": [2.17, 2.17, 2.17, 2.17, 2.18, 2.18]}, "guest_Voronoi_volume_A3": 10.3, "largest_move_of_the_host_A": 0.17, "guest_Bader_charge_e": -0.75, "segregation_energy_eV": 0.11}}, {"form": "interstitial, 4.4 Å from the plane", "such_places_per_nm2": 14.31, "r²SCAN": {"nearest_site_of_the_clean_cell_A": 2.04, "guest_to_neighbours_A": {"Ag": [2.17, 2.17, 2.17, 2.17, 2.19, 2.2]}, "guest_Voronoi_volume_A3": 10.3, "largest_move_of_the_host_A": 0.14, "guest_Bader_charge_e": -0.74, "segregation_energy_eV": 0.15}}, {"form": "interstitial, 0.5 Å from the plane", "such_places_per_nm2": 14.31, "r²SCAN": {"nearest_site_of_the_clean_cell_A": 1.66, "guest_to_neighbours_A": {"Ag": [2.08, 2.08, 2.09, 2.25, 2.25]}, "guest_Voronoi_volume_A3": 12.1, "largest_move_of_the_host_A": 0.42, "guest_Bader_charge_e": -0.67, "segregation_energy_eV": 0.44}}, {"form": "off its site, on the plane, with one Ag site (the roomiest) left empty 2.3 Å away", "such_places_per_nm2": 7.16, "r²SCAN": {"site_without_the_guest": {"neighbours": "12 Ag at a mean 2.94 Å", "Voronoi_volume_A3": 18.3}, "guest_off_that_site_A": 2.3, "guest_to_neighbours_A": {"Ag": [2.22, 2.23, 2.23, 2.24, 2.25]}, "guest_Voronoi_volume_A3": 13.9, "largest_move_of_the_host_A": 0.11, "guest_Bader_charge_e": -0.72, "segregation_energy_eV": 0.65}}], "lowest_form": {"segregation_energy_eV": {"r²SCAN": -0.31, "PBEsol": -0.4, "RPBE": -0.18}, "agreement": "The methods agree on the sign. In r²SCAN, PBEsol and RPBE the boundary binds the guest. They span 0.22 eV, or 55% of the largest."}, "cohesion": {"method": "The cell is parted at the weakest cut that was found for the clean boundary (others may be as weak) by 13 Å of vacuum, with a dipole correction, and relaxed. The change in the work of separation is the guest's energy on the faces less that in its lowest form at the boundary (Rice and Wang's measure), so a positive one strengthens it and a negative one embrittles it. This is ideal brittle parting, with no plasticity, and it matters only as far as the guest gathers there. r²SCAN relaxed 3 of the potential's forms on the faces.", "lab_check": "This sort passed its lab check, of the sign of a guest's effect on cohesion in metals. Most of those measurements are loose, and the size of the change is unchecked.", "with_the_guest_in_its_lowest_form_on_or_just_under_either_face": {"form": "added, 0.3 Å beneath the outermost plane of a face", "r²SCAN": {"guest_to_neighbours_A": {"Ag": [2.12, 2.12, 2.15, 2.15, 2.32]}, "largest_move_of_the_host_A": 0.16, "guest_Bader_charge_e": -0.7, "change_in_work_function_eV": 0.16, "segregation_energy_eV": -0.31}, "change_in_work_of_separation_eV_per_guest": {"r²SCAN": 0.0, "PBEsol": -0.01, "RPBE": -0.05}, "at_this_coverage": {"r²SCAN": {"J_m2": 0.0, "percent_of_the_clean_work": 0.0}}, "agreement": "In r²SCAN, PBEsol and RPBE the value is within 0.05 eV of zero."}, "with_the_guest_left_where_that_cut_finds_it": "the same form"}, "structure": {"about": "The lowest form at the boundary, relaxed in r²SCAN, in Å, from the guest outwards. The boundary is normal to z.", "cell": [[7.257, 4.814, 0.0], [-7.257, 4.814, 0.0], [0.0, 0.0, 27.546]], "atoms": "C 0.00 0.00 0.00; Ag -1.49 -0.98 1.40; Ag 1.49 -0.98 1.40; Ag -1.49 1.71 -0.01; Ag 1.49 1.71 -0.01; Ag -1.48 -0.97 -1.42; Ag 1.49 -0.97 -1.42; Ag 0.00 1.26 2.56; Ag 0.00 1.26 -2.58; Ag 0.00 -3.22 -0.01; Ag -2.92 1.25 2.54; Ag 2.92 1.25 2.54; Ag 0.00 -1.40 3.83; Ag -2.92 1.25 -2.56; Ag 2.92 1.25 -2.56; Ag 0.00 -1.39 -3.85; Ag 0.00 3.86 1.37; Ag 0.00 3.86 -1.39; Ag -1.45 -3.58 2.53; Ag 1.45 -3.58 2.53; Ag -1.45 -3.58 -2.55; Ag 1.45 -3.58 -2.55; Ag -4.36 1.64 -0.01; Ag 4.36 1.64 -0.01; Ag -4.36 -0.96 1.37; Ag 4.37 -0.96 1.37; Ag -4.36 -0.96 -1.39; Ag 4.37 -0.96 -1.39; Ag -2.90 -1.39 3.82; Ag 2.91 -1.39 3.82; Ag -2.90 -1.38 -3.84; Ag 2.91 -1.38 -3.84; Ag -1.45 0.80 5.02; Ag 1.46 0.80 5.02; Ag -1.45 0.81 -5.04; Ag 1.46 0.81 -5.04; Ag -1.45 3.42 3.83; Ag 1.45 3.42 3.83; Ag -1.45 3.42 -3.85; Ag 1.45 3.42 -3.85; Ag 0.00 -4.01 5.03; Ag 0.00 -4.01 -5.05; Ag -4.36 0.80 5.03; Ag 4.36 0.80 5.03; Ag -1.45 -1.82 6.29; Ag 1.45 -1.82 6.29; Ag -4.36 0.81 -5.05; Ag 4.36 0.81 -5.05; Ag -1.45 -1.82 -6.31; Ag 1.45 -1.82 -6.31; Ag 0.00 2.99 6.29; Ag 0.00 2.99 -6.31; Ag 0.00 0.37 7.49; Ag 0.00 0.37 -7.51; Ag -4.35 -1.82 6.29; Ag 4.36 -1.82 6.29; Ag -4.35 -1.82 -6.31; Ag 4.35 -1.82 -6.31; Ag -2.90 0.37 7.50; Ag 2.90 0.37 7.50; Ag -2.90 0.37 -7.52; Ag 2.90 0.37 -7.52; Ag 0.00 -2.27 8.76; Ag 0.00 -2.26 -8.78; Ag -1.45 2.55 8.76; Ag 1.45 2.55 8.76; Ag -1.45 2.55 -8.78; Ag 1.45 2.55 -8.78; Ag -5.81 0.36 7.49; Ag 5.81 0.36 7.49; Ag -2.90 -2.27 8.76; Ag 2.90 -2.27 8.76; Ag -5.81 0.37 -7.52; Ag 5.81 0.37 -7.52; Ag -2.90 -2.26 -8.78; Ag 2.90 -2.26 -8.78; Ag -1.45 -0.07 9.95; Ag 1.45 -0.07 9.95; Ag -1.45 -0.07 -9.97; Ag 1.45 -0.07 -9.97; Ag -4.35 -0.07 9.95; Ag 4.36 -0.07 9.95; Ag -4.35 -0.07 -9.97; Ag 4.36 -0.07 -9.97; Ag 0.00 4.75 9.95; Ag 0.00 4.75 -9.98; Ag 0.00 2.12 11.25; Ag 0.00 2.12 -11.27; Ag -1.45 -2.70 11.25; Ag 1.45 -2.70 11.25; Ag -1.45 -2.70 -11.27; Ag 1.45 -2.70 -11.27; Ag -2.90 2.11 11.25; Ag 2.90 2.11 11.25; Ag -2.90 2.12 -11.27; Ag 2.90 2.12 -11.27; Ag 0.00 -0.50 12.39; Ag 0.00 -0.50 -12.41; Ag 2.90 -0.50 12.39; Ag -2.90 -0.50 12.39; Ag 2.90 -0.50 -12.41; Ag -2.90 -0.50 -12.41; Ag 5.81 -0.50 12.39; Ag -5.81 -0.50 12.39; Ag 5.81 -0.50 -12.41; Ag -5.81 -0.50 -12.41; Ag 1.45 1.70 13.76; Ag -1.45 1.70 13.76; Ag 0.00 -3.11 13.76; Ag 4.35 1.70 13.76; Ag -4.35 1.70 13.76"}, "run_times": ["relaxations with the learned potential PET-MAD, which propose the guest's sites, 4 runs (108 to 110 atoms): 85 to 298 s each on 16 vCPUs (AMD EPYC, Intel Xeon).", "r²SCAN relaxation, 13 runs (108 to 111 atoms): 100 to 506 s each on 8 vCPUs (AMD EPYC, Intel Xeon).", "r²SCAN single point, with a search for lower electronic states, in the DFT code, 2 runs (108 to 109 atoms): 31 to 40 s each on one H200.", "r²SCAN single point, with a search for lower electronic states, in the DFT code, 8 runs (108 to 111 atoms): 349 to 1,335 s each on 16 vCPUs (AMD EPYC, Intel Xeon, Intel Xeon 6975P-C).", "PBEsol stresses of the perfect crystal, for its lattice, in the DFT code (1 atoms): 7 s on 16 vCPUs (AMD EPYC).", "PBEsol single point, with a search for lower electronic states, in the DFT code, 2 runs (108 to 109 atoms): 98 to 118 s each on 16 vCPUs (AMD EPYC, Intel Xeon).", "RPBE stresses of the perfect crystal, for its lattice, in the DFT code (1 atoms): 5 s on 16 vCPUs (AMD EPYC).", "RPBE single point, with a search for lower electronic states, in the DFT code, 2 runs (108 to 109 atoms): 115 to 160 s each on 16 vCPUs (AMD EPYC, Intel Xeon).", "PBEsol single point, with a search for lower electronic states, in the DFT code, 4 runs (110 to 111 atoms): 20 to 33 s each on one H100.", "RPBE single point, with a search for lower electronic states, in the DFT code, 4 runs (110 to 111 atoms): 18 to 35 s each on one H100.", "r²SCAN relaxation, 6 runs (109 to 111 atoms): 13 to 33 s each on one H100.", "r²SCAN single point, with a search for lower electronic states, in the DFT code, 2 runs (110 to 111 atoms): 44 to 49 s each on one H100."]}